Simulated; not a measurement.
{"property": "cleavage with guests", "host": "NiAl", "host_structure": "B2", "plane": "(1 1 0)", "guest": "B between sites", "coverage": "2.16 per nm², which is 1 in 4 of the plane's own cells", "series": ["The cleavage of B2 NiAl on (1 1 0), with guests between sites, 1 in 4 cells", "The cleavage of B2 NiAl on (1 1 0), with B between sites"], "definition": "The guests lie in an ordered sheet at the cut. The work of separation is the energy to part the crystal at a cut, per unit area, and so is the sum of the two new faces' energies. The rigid one moves the two sides apart with no atom relaxed, and the traction is its slope with the opening. The relaxed work's change for each guest is the guest's energy on the new face less that in the crystal, which is the segregation energy in Rice and Wang's theory of embrittlement. A negative one weakens the crystal. The number of guests is fixed, as in a fast fracture, and every cell is neutral. The relaxed work takes them from their lowest form in the crystal to their lowest on a face, and the rigid one parts the crystal as it has relaxed around them. The rigid values are those of one cut. The cut one layer further along, or one that leaves the guests on the other half, can be weaker. Other defects of the same atoms in the crystal, such as a guest on a host atom's site, with that atom pushed out, weren't searched, and may be lower. The z axis is the plane's normal, so a slab's upper face is (1 1 0).", "method": "r²SCAN in VASP 6.6.1 (a patched build), on 56 sites that are 14.2 Å thick, in a cell of 7.01 × 7.01 Å at 71°, with about 12.5 Å of vacuum once they're apart. The learned potential PET-MAD ranked the plane's cuts, of which r²SCAN's lowest was taken, and searched the clean faces for a reconstruction in this cell. It then relaxed the guest from a grid over the faces and from just under them, and from the crystal's empty spheres near the cut, in 190 relaxations. r²SCAN relaxed the lowest forms, and every value and structure here is DFT's. In the crystal the plane's lattice was held, and the cell's lean and height relaxed on the coarser mesh, so the traction at no opening isn't quite zero. The search held that lean, so it may have missed a lower form that needs a slide. The guest was given no moment of its own in its relaxations. In the guest's relaxations, the host's own atoms were given moments only on a face whose clean form has some. Proposed forms in which a layer peels off were left out, since in a metastable crystal they begin another phase. So were clean faces on which the search's heat or hard shakes had put an atom on another element's site, or sunk one metal below another, which takes diffusion. The slab's middle, with 8 of its atoms, was held as in the crystal. The rest was relaxed on 15 k-points, and the energy is on 36 k-points, with Methfessel–Paxton smearing of 0.2 eV and, where its faces differ, a dipole correction. A relaxation had that only if the slab has a gap and its two vacuum levels differ by over 1 eV. The closed cell has the same points in the plane, and its cut was opened by lengthening its third vector, with fewer points along that as it opens, which can move the curve's tail by up to 3% of the work. All values are from plane waves to 600 eV and the PAW datasets Ni_sv_GW, Al and B_GW. Stresses were corrected for the basis's Pulay stress. Moments, parallel on each face, were tried on any d elements among the atoms that lose bonds. A magnetic state is given if it's over 4 meV lower, so where moments are just setting in, a traction can be too high by a few per cent of the peak. PBEsol, RPBE and r²SCAN+rVV10 repeated the key energies, and the traction at r²SCAN's peak, as single points on its structures, strained to their own lattices, but for r²SCAN+rVV10, which is on r²SCAN's. The other functionals had the starting moments of r²SCAN's magnetic states, and tried no others. Bader's charges are from critic2. Neighbours are listed out to 3.02 Å, or to 1.22 times the nearest one's distance if that is more, and gaps are those on the k-mesh. There is no spin–orbit coupling, zero-point motion or temperature.", "known_errors": "Values of this sort haven't been checked against measurements. In a few tests, a finer k-mesh, a thicker slab or single points in a second code, our DFT code, moved a guest's change in the relaxed work by about 0.01 eV, or under 1% of its cell's work. A harder search of 9 random cases moved none by over 0.01 eV. Those forms are included, but a face, or a guest on a site, may have a lower one too. The changes in the rigid work and the traction depend far more on the guest's form, and on how it lies to the cut: with N in AlN, two equally low forms give the first as 0.0 and −1.0 eV. ", "change_in_the_relaxed_work_eV_per_guest": {"r2SCAN": -1.97, "PBEsol": -1.72, "RPBE": -1.64, "r2SCAN+rVV10": -1.97}, "agreement_on_that_change": "The methods agree on the sign. They span 0.33 eV, or 18% of their mean size.", "change_in_the_relaxed_work_percent": {"r2SCAN": -19.2, "PBEsol": -16.4, "RPBE": -19.0, "r2SCAN+rVV10": -16.9}, "change_in_the_rigid_work_eV_per_guest": {"r2SCAN": -0.59, "PBEsol": -0.4, "RPBE": -0.41, "r2SCAN+rVV10": -0.57}, "change_in_the_peak_traction_percent": {"r2SCAN": -0.4, "PBEsol": 0.9, "RPBE": 1.3, "r2SCAN+rVV10": -0.1}, "agreement_on_the_traction's_change": "Every method is within 1.5 percentage points of zero.", "relaxed_work_of_separation_J_per_m2": {"with_guests": {"r2SCAN": 2.87, "PBEsol": 3.03, "RPBE": 2.33, "r2SCAN+rVV10": 3.35}, "clean": {"r2SCAN": 3.55, "PBEsol": 3.62, "RPBE": 2.88, "r2SCAN+rVV10": 4.03}}, "peak_traction_GPa": {"with_guests": {"r2SCAN": 27.9, "PBEsol": 27.3, "RPBE": 23.2, "r2SCAN+rVV10": 29.0}, "clean": {"r2SCAN": 28.0, "PBEsol": 27.0, "RPBE": 22.9, "r2SCAN+rVV10": 29.0}}, "cut": {"bonds_broken_in_the_cell": "16 Ni–Al of 2.48 Å, 8 Ni–Ni of 2.86 Å, 8 Al–Al of 2.86 Å", "outermost_atoms": "4 Ni + 4 Al on both faces", "gap_between_its_atomic_planes_ang": 2.02}, "perfect_crystal_r2SCAN": {"space_group": "Pm-3m (221)", "conventional_cell_to_which_the_indices_refer": {"a_ang": 2.86}, "atoms": [{"element": "Ni", "neighbours_ang": "8 Al at 2.477, 6 Ni at 2.860", "bader_charge_e": -1.86}, {"element": "Al", "neighbours_ang": "8 Ni at 2.477, 6 Al at 2.860", "bader_charge_e": 1.86}]}, "guest_in_the_crystal_r2SCAN": {"distance_from_the_cut's_middle_ang": 0.32, "neighbours_ang": "2 Ni at 1.905, 1 Al at 2.018, 1 Al at 2.037, 2 Ni at 2.113, 1 Al at 2.448, 1 Al at 2.726", "bader_charge_e": -1.51, "expansion_along_the_normal_ang": 0.17, "slide_of_the_two_halves_past_each_other_ang": 0.65, "starts_on_the_coarser_mesh": [{"start": "one of the search's", "ended": "as the one given"}, {"start": "one of the search's", "energy_eV": 0.29, "distance_from_the_cut's_middle_ang": 0.16, "neighbours_ang": "1 Ni at 1.816, 1 Ni at 1.879, 2 Al at 2.066, 2 Al at 2.238, 1 Ni at 2.343, 1 Ni at 2.953"}, {"start": "a shake of the best", "energy_eV": 0.0}], "structure": {"cell_ang": [[5.721, -4.045, 0.0], [5.721, 4.045, 0.0], [0.0, -2.67, 14.327]], "atoms_ang": ["Ni -0.120 1.710 0.898", "Al -1.429 -0.418 1.399", "Ni -0.017 3.749 3.072", "Al -1.429 1.723 3.067", "Ni 0.010 5.776 5.138", "Al -1.429 3.735 5.119", "Ni 0.002 7.755 7.134", "Al -1.429 5.739 7.152", "Ni -0.005 9.763 9.150", "Al -1.429 7.748 9.153", "Ni -0.010 11.812 11.253", "Al -1.429 9.790 11.172", "Ni 0.253 13.678 13.208", "Al -1.429 11.755 13.343", "Ni 2.791 1.771 1.086", "Al 1.468 -0.236 1.051", "Ni 2.777 3.704 3.159", "Al 1.391 1.715 3.064", "Ni 2.865 5.755 5.094", "Al 1.401 3.737 5.138", "Ni 2.870 7.763 7.152", "Al 1.434 5.739 7.149", "Ni 2.877 9.768 9.193", "Al 1.448 7.747 9.160", "Ni 2.846 11.789 11.132", "Al 1.393 9.764 11.154", "Ni 2.882 13.763 13.233", "Al 1.453 11.660 13.247", "Ni 5.793 1.771 1.086", "Al 4.292 -0.169 1.007", "Ni 5.806 3.704 3.159", "Al 4.292 1.687 3.135", "Ni 5.719 5.755 5.094", "Al 4.292 3.737 5.117", "Ni 5.714 7.763 7.152", "Al 4.292 5.738 7.126", "Ni 5.706 9.768 9.193", "Al 4.292 7.749 9.192", "Ni 5.738 11.789 11.132", "Al 4.292 9.765 11.278", "Ni 5.702 13.763 13.233", "Al 4.292 11.881 13.051", "Ni 8.704 1.710 0.898", "Al 7.116 -0.236 1.051", "Ni 8.601 3.749 3.072", "Al 7.193 1.715 3.064", "Ni 8.573 5.776 5.138", "Al 7.183 3.737 5.138", "Ni 8.582 7.755 7.134", "Al 7.150 5.739 7.149", "Ni 8.589 9.763 9.150", "Al 7.136 7.747 9.160", "Ni 8.594 11.812 11.253", "Al 7.191 9.764 11.154", "Ni 8.331 13.678 13.208", "Al 7.131 11.660 13.247", "B 10.013 -2.064 13.987"]}}, "guest_on_a_face_r2SCAN": {"face": "upper", "height_over_the_host's_outermost_atom_ang": 0.58, "neighbours_ang": "2 Ni at 1.840, 2 Al at 2.152, 1 Al at 2.575", "bader_charge_e": -1.06, "work_function_eV": {"upper_face": 4.87, "lower_face": 4.85}, "starts_on_the_coarser_mesh": [{"start": "one of the search's", "ended": "as the one given"}, {"start": "a shake of the best", "energy_eV": 0.0}], "structure": {"cell_ang": [[5.721, -4.045, 0.0], [5.721, 4.045, 0.0], [0.0, 0.0, 24.6]], "atoms_ang": ["Ni -0.006 2.023 6.355", "Al -1.430 0.001 6.174", "Ni 0.000 4.037 8.296", "Al -1.437 2.023 8.260", "Ni -0.003 6.069 10.285", "Al -1.430 4.046 10.299", "Ni 0.000 8.091 12.318", "Al -1.430 6.069 12.318", "Ni 0.003 10.114 14.316", "Al -1.430 8.091 14.340", "Ni 0.001 12.160 16.366", "Al -1.394 10.114 16.324", "Ni -0.283 14.159 18.400", "Al -1.430 12.137 18.489", "Ni 2.866 2.023 6.355", "Al 1.430 0.001 6.172", "Ni 2.860 4.037 8.296", "Al 1.430 2.023 8.256", "Ni 2.863 6.069 10.285", "Al 1.430 4.049 10.299", "Ni 2.860 8.091 12.318", "Al 1.430 6.069 12.318", "Ni 2.857 10.114 14.316", "Al 1.430 8.085 14.349", "Ni 2.859 12.160 16.366", "Al 1.430 10.114 16.320", "Ni 3.143 14.159 18.400", "Al 1.430 12.087 18.490", "Ni 5.727 2.023 6.359", "Al 4.290 0.001 6.174", "Ni 5.721 4.055 8.296", "Al 4.297 2.023 8.260", "Ni 5.722 6.069 10.269", "Al 4.290 4.046 10.299", "Ni 5.721 8.091 12.318", "Al 4.290 6.069 12.318", "Ni 5.744 10.114 14.389", "Al 4.290 8.091 14.340", "Ni 5.722 12.113 16.366", "Al 4.254 10.114 16.324", "Ni 5.766 14.159 18.252", "Al 4.290 12.137 18.489", "Ni 8.575 2.023 6.359", "Al 7.151 0.000 6.172", "Ni 8.581 4.055 8.296", "Al 7.151 2.023 8.267", "Ni 8.579 6.069 10.269", "Al 7.151 4.043 10.299", "Ni 8.581 8.091 12.318", "Al 7.151 6.069 12.318", "Ni 8.558 10.114 14.389", "Al 7.151 8.098 14.349", "Ni 8.580 12.113 16.366", "Al 7.151 10.114 16.495", "Ni 8.535 14.159 18.252", "Al 7.151 12.187 18.490", "B 7.151 2.023 19.070"]}}, "clean_slab_r2SCAN": {"work_function_eV": 4.87, "largest_move_from_the_crystal's_sites_ang": 0.1}, "rigid_opening_with_guests_r2SCAN": {"columns": ["opening_ang", "energy_J_per_m2", "traction_GPa"], "rows": ["0 | 0.0 | -0.19", "0.25 | 0.327 | 22.0", "0.45 | 0.834 | 27.5", "0.52 | 1.026 | 27.9", "0.65 | 1.383 | 27.0", "0.9 | 2.001 | 22.6", "1.4 | 2.851 | 11.5", "2.2 | 3.329 | 3.09", "apart | 3.541 | –"]}, "rigid_opening_clean_r2SCAN": {"columns": ["opening_ang", "energy_J_per_m2", "traction_GPa"], "rows": ["0 | 0.0 | 0.17", "0.25 | 0.322 | 21.9", "0.45 | 0.831 | 27.7", "0.52 | 1.025 | 28.0", "0.65 | 1.386 | 27.3", "0.9 | 2.027 | 23.4", "1.4 | 2.935 | 13.7", "2.2 | 3.5 | 3.41", "apart | 3.744 | –"]}, "run_times": ["r²SCAN relaxation of the crystal, in VASP (2 atoms): 230 s on 16 vCPUs (AMD EPYC).", "a search of cuts and their faces on the learned potential PET-MAD (14 atoms): 77 s on 16 vCPUs (AMD EPYC).", "r²SCAN relaxation of a slab, in VASP (14 atoms): 1,736 s on 16 vCPUs (AMD EPYC).", "r²SCAN trial of moments, in VASP (14 atoms): 523 s on 16 vCPUs (AMD EPYC).", "r²SCAN relaxation of a slab, from a shake, in VASP (14 atoms): 1,610 s on 16 vCPUs (AMD EPYC).", "a search of faces in a wider cell on the learned potential PET-MAD (56 atoms): 253 s on 16 vCPUs (Intel Xeon).", "r²SCAN relaxation of a slab, in VASP, 4 runs (56 to 57 atoms): 1,291 to 6,772 s each on 32 vCPUs (AMD EPYC, Intel Xeon).", "r²SCAN trial of moments, in VASP (56 atoms): 5,514 s on 32 vCPUs (Intel Xeon).", "r²SCAN relaxation of a slab, from a shake, in VASP, 2 runs (56 to 57 atoms): 6,139 to 6,638 s each on 32 vCPUs (AMD EPYC).", "a search of a guest's sites on the learned potential PET-MAD (56 atoms): 83 s on 16 vCPUs (AMD EPYC).", "r²SCAN single point of the closed cell, in VASP, 3 runs (56 to 57 atoms): 1,421 to 3,356 s each on 32 vCPUs (AMD EPYC).", "r²SCAN single point of a slab, in VASP, 4 runs (56 to 57 atoms): 3,145 to 9,959 s each on 32 vCPUs (AMD EPYC, Intel Xeon).", "r²SCAN single point of a partly opened cut, in VASP, 14 runs (56 to 57 atoms): 1,767 to 10,158 s each on 32 vCPUs (AMD EPYC, Intel Xeon).", "PBEsol relaxation of the crystal, in VASP (2 atoms): 21 s on 16 vCPUs (AMD EPYC).", "PBEsol single point of the closed cell, in VASP, 2 runs (56 to 57 atoms): 3,093 to 3,291 s each on 32 vCPUs (AMD EPYC, Intel Xeon).", "PBEsol single point of a slab, in VASP, 4 runs (56 to 57 atoms): 1,531 to 4,032 s each on 32 vCPUs (AMD EPYC, Intel Xeon).", "PBEsol single point of a partly opened cut, in VASP, 2 runs (56 to 57 atoms): 1,914 to 2,406 s each on 32 vCPUs (AMD EPYC).", "RPBE relaxation of the crystal, in VASP (2 atoms): 35 s on 16 vCPUs (AMD EPYC).", "RPBE single point of the closed cell, in VASP, 2 runs (56 to 57 atoms): 1,835 to 2,484 s each on 32 vCPUs (AMD EPYC, Intel Xeon).", "RPBE single point of a slab, in VASP, 4 runs (56 to 57 atoms): 2,106 to 4,475 s each on 32 vCPUs (AMD EPYC, Intel Xeon).", "RPBE single point of a partly opened cut, in VASP, 2 runs (56 to 57 atoms): 2,249 to 2,388 s each on 32 vCPUs (AMD EPYC, Intel Xeon).", "r²SCAN+rVV10 single point of the closed cell, in VASP, 2 runs (56 to 57 atoms): 1,613 to 2,843 s each on 32 vCPUs (AMD EPYC, Intel Xeon).", "r²SCAN+rVV10 single point of a slab, in VASP, 4 runs (56 to 57 atoms): 2,578 to 4,604 s each on 32 vCPUs (AMD EPYC, Intel Xeon).", "r²SCAN+rVV10 single point of a partly opened cut, in VASP, 2 runs (56 to 57 atoms): 2,231 to 2,626 s each on 32 vCPUs (AMD EPYC).", "a search of a guest's sites under the faces on the learned potential PET-MAD, 2 runs (56 atoms): 32 to 45 s each on 16 vCPUs (AMD EPYC).", "a search of a guest's sites in the crystal on the learned potential PET-MAD (56 atoms): 195 s on 16 vCPUs (AMD EPYC).", "r²SCAN relaxation of the crystal with its guest, in VASP, 4 runs (57 atoms): 1,569 to 6,503 s each on 32 vCPUs (AMD EPYC, Intel Xeon).", "r²SCAN relaxation of the crystal with its guest, from a shake, in VASP (57 atoms): 6,414 s on 32 vCPUs (Intel Xeon)."]}